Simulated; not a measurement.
{"formula": "Fr3AuSe2", "space_group": "R-3c", "property": "orbital make-up of the electronic states", "method": {"name": "r²SCAN+rVV10, with Löwdin's projections of the states", "program": "our DFT code", "known_error": "In our tests on 61 crystals, our DFT code and VASP agreed within 0.05 eV on a centre and 1 point on a share nine times in ten, but another choice of orbitals often changes a share by 10 to 60% of itself, and typically moves a centre by 0.1 eV, or by 0.3 for an early metal's d and 0.7 for a metal's p."}, "notes": ["Our DFT code projects the states on free atoms' orbitals, made orthogonal by Löwdin's method, and our own script averages over energy, so counts and shares are approximate.", "A shell's centre is the mean energy of the middle 80% of its filled states, over all its element's atoms, and its marks are the means around their 10% and 90% points. Its count includes its share of the bonds, so a formally empty shell has one too.", "Energies are from the valence-band top, and states are counted down to −12 eV, or −17 for Se 4p. A shell may have gaps between its marks, so its centre is a mean and needn't be a level. Weight in a distant band can pull a mark far out, and the centre too.", "The shares of the highest filled and the lowest empty state are means over any states that are degenerate with them. Those within 0.3 eV can differ, since a flatter band nearby can outweigh that state.", "These states are calculated without spin–orbit coupling, which would split Au 5d and Se 4p.", "The remaining notes are on the crystal's structure and ground state.", "Nearly all the compounds of Fr from which the hull is built are copies of like elements' compounds, so a missing competing phase is likelier than usual.", "The gap in r²SCAN+rVV10 is typically 20 to 30% too narrow, by our tests."], "caution": "Some of these results are doubtful; see the notes after them.", "values": {"filled_shells": {"Au 5d": {"electrons_per_atom": 9.6, "centre_eV": -3.19, "lower_mark_eV": -4.1, "upper_mark_eV": -2.0}, "Se 4p": {"electrons_per_atom": 5.1, "centre_eV": -1.27, "lower_mark_eV": -4.0, "upper_mark_eV": -0.3}}, "shares_within_0.3_eV_of_the_valence_band_top_percent": {"Se 4p": 80, "Au 5d": 14, "the rest": 7}, "shares_within_0.3_eV_of_the_conduction_band_bottom_percent": {"Se 4p": 11, "Au 5d": 7, "the rest": 82}, "shares_of_the_highest_filled_state_percent": {"Se 4p": 81, "Au 5d": 13, "the rest": 6}, "shares_of_the_lowest_empty_state_percent": {"Au 5d": 8, "Se 4p": 8, "the rest": 84}}, "structure": {"cell": {"a": 9.914, "c": 19.077}, "sites": [["Fr", "18e", 0.2886, 0, 0.25], ["Au", "6b", 0, 0, 0], ["Se", "12c", 0, 0, 0.1275]], "relaxed_in": "r²SCAN+rVV10", "starting_structure": "a guess, made by putting other elements into another crystal's structure, with its cell estimated from like compounds, by learned potentials and a fit to DFT's volumes"}, "ground_state": {"method": "r²SCAN+rVV10", "program": "our DFT code", "energy_above_hull_meV_per_atom": 0, "magnetic_order": "none"}, "notes_on_the_results": {"notes": ["The rest of the states lies in shells that aren't named, such as most elements' outer s, or in no orbital, as between the atoms. At the conduction-band bottom it is so large that the named shells are a poor description. Most metals' empty p shells aren't projected on, so their neighbours' counts and shares take in part of that weight."]}, "run_times": {"this_property": ["Our DFT code, r²SCAN+rVV10 single point with density of states (12 atoms, 4×4×4 k-mesh, 7×7×7 k-mesh for the density of states): 78 s on 16 vCPUs (Intel Xeon)."]}}